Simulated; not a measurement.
{"subject": "The ideal tensile strength of the Σ5 (210)[001] symmetric tilt boundary of NiAl (CsCl type), with B as an interstitial", "series": ["Tensile strength of the Σ5 (210)[001] symmetric tilt boundary of NiAl (CsCl type) with guests, at 2.7 atoms per nm²", "Tensile strength of grain boundaries of NiAl (CsCl type) with B as an interstitial"], "method": "Plane-wave PAW DFT in VASP 6.6.1 (our patched build, which its runs name), at 0 K, without vibrations or spin–orbit coupling. A periodic bicrystal is stretched along its boundaries' normal, with its width held at the bulk's and no shear strain, and its atoms are relaxed at each step. The strength is the highest normal stress on that path. r²SCAN, PBEsol and RPBE each have a path of their own, on their own lattice and with their own random shaking. The cell is too small for a crack or a dislocation to start locally, so this is an ideal strength, far above a real one. The cell has 88 sites, is 5.7 Å across at its narrowest, and has two equivalent boundaries about 14 Å apart. Their starting form was proposed by a search on potentials, relaxed by DFT in our DFT code, and scaled to VASP's lattice. Strains count from that clean cell's height. Each boundary has one B atom for every 0.37 nm², started at the site that was lowest for it in a wider cell, though another may be lower at this coverage. Whether so much would gather there isn't tested. A large guest's path starts compressed, and that of a small one on a site may start stretched. The clean boundary is pulled in the same cell, which may be wider than its smallest repeat, and so weaker. The steps are of 3% strain, until the stress has fallen by a fifth, or for three steps after its highest. A bicrystal goes on past such a fall while it has slid more than it has opened, and for up to six steps after its highest while its stress is rising again. Two more, of 1.5% and 0.75%, then start from the highest point so far, and from any earlier peak that it fell a fifth from. Each step's start is shaken by 0.02 Å, and relaxed without symmetry, by an optimiser of ours, to 0.008 eV/Å, or until its stress is 30% under the highest. So a stress that is marked as not fully relaxed shows only where we stopped, and might have fallen to nothing. No test for saddles follows, and the highest point usually lies slightly past an instability. The datasets are Al, B and Ni, the cutoff is 450 eV, and the Gaussian smearing is 0.15 eV. The bicrystal's mesh is 6×5×1. Stresses are corrected for the basis's own (Pulay) stress, which was found from the bulk's energies, and is +0.1 GPa in r²SCAN. The k-points that are listed for the lattice's runs are counted before the crystal's symmetry reduced them. The paths have no spin. r²SCAN's highest point is also solved from a start with parallel moments on its transition metals, though a rough first run in PBEsol can remove weak ones.", "known_errors": "In our tests, other shaking and a finer k-mesh changed 15 strengths of six boundaries by a median 2%, but one by over 10% (Cu with Bi), and moved Cu's stresses before the peak by up to 9% of its strength, and Al's by about 5%. Merely rerunning an Ir boundary that rearranges changed its strength by up to 12%. Doubling the cell's narrow side lowered the strength of Mo's Σ5 (310) by 11%, and made the Σ3 (111) of Mo and W give way sooner too, but didn't change that of NiAl's Σ5 (310). A second code, our DFT code, with the unstretched cell's height and shear relaxed, gave seven r²SCAN strengths from 5% lower to 0.5% higher. ", "lab_check": "Guests' effects on this strength in compounds have no lab check.", "the_clean_boundary": {"strain_percent_and_stress_GPa": {"r²SCAN": [[0.0, 0.1], [3.0, 7.4], [6.0, 12.3], [9.0, 16.0], [12.0, 18.4], [12.75, 18.8], [13.5, 12.6, "not fully relaxed"], [15.0, 12.7, "not fully relaxed"], [18.0, 12.8, "not fully relaxed"], [21.0, 10.4, "not fully relaxed"]], "PBEsol": [[0.0, 0.2], [3.0, 7.2], [6.0, 11.9], [9.0, 15.7], [12.0, 18.8], [13.5, 19.9], [14.25, 20.2], [15.0, 12.3, "not fully relaxed"], [18.0, 13.0, "not fully relaxed"], [21.0, 12.5, "not fully relaxed"]], "RPBE": [[0.0, 0.1], [3.0, 6.1], [6.0, 10.1], [9.0, 13.3], [12.0, 15.7], [13.5, 16.4], [14.25, 10.6, "not fully relaxed"], [15.0, 10.6, "not fully relaxed"], [18.0, 10.5, "not fully relaxed"], [21.0, 10.8, "not fully relaxed"]]}, "strength_GPa": {"r²SCAN": 18.8, "PBEsol": 20.2, "RPBE": 16.4}, "r²SCAN_at_the_highest_stress": {"mean_sideways_stress_GPa": 11.3, "shear_stress_on_the_plane_GPa": 0.0}, "r²SCAN_structures": {"most_stretched_bond": {"atoms": "Al–Ni", "length_A": {"at_0_percent": 2.64, "at_the_highest_stress": 3.47}, "its_nearer_atom_from_a_boundary_A": 0.3}, "roomiest_hole": {"at_0_percent": {"radius_to_the_nearest_nucleus_A": 1.9, "that_atom's_first_distance_from_a_boundary_A": 1}, "at_the_highest_stress": {"radius_to_the_nearest_nucleus_A": 2.2, "that_atom's_first_distance_from_a_boundary_A": 1}, "at_21_percent_not_fully_relaxed": {"radius_to_the_nearest_nucleus_A": 3.2, "that_atom's_first_distance_from_a_boundary_A": 2}}, "largest_sideways_slip_between_neighbours_A": {"at_the_highest_stress": 0.4, "at_21_percent_not_fully_relaxed": 2.7}}}, "the_boundary_with_B": {"strain_percent_and_stress_GPa": {"r²SCAN": [[0.0, -2.0], [3.0, 5.3], [6.0, 10.6], [9.0, 15.1], [12.0, 18.5], [12.75, 19.0], [13.5, 14.5], [15.0, 12.6, "not fully relaxed"], [18.0, 11.8, "not fully relaxed"], [21.0, 12.5, "not fully relaxed"]], "PBEsol": [[0.0, -1.9], [3.0, 5.0], [6.0, 10.2], [9.0, 14.8], [12.0, 18.5], [15.0, 20.2], [15.75, 13.9, "not fully relaxed"], [16.5, 13.5, "not fully relaxed"], [18.0, 11.9, "not fully relaxed"], [21.0, 12.2, "not fully relaxed"], [24.0, 11.1, "not fully relaxed"]], "RPBE": [[0.0, -1.6], [3.0, 4.3], [6.0, 8.8], [9.0, 12.7], [12.0, 15.7], [13.5, 16.4], [14.25, 11.2, "not fully relaxed"], [15.0, 10.9, "not fully relaxed"], [18.0, 9.4, "not fully relaxed"], [21.0, 9.4, "not fully relaxed"]]}, "strength_GPa": {"r²SCAN": 19.0, "PBEsol": 20.2, "RPBE": 16.4}, "r²SCAN_at_the_highest_stress": {"mean_sideways_stress_GPa": 10.7, "shear_stress_on_the_plane_GPa": 0.0}, "r²SCAN_structures": {"most_stretched_bond": {"atoms": "Al–Ni", "length_A": {"at_0_percent": 2.59, "at_the_highest_stress": 3.21}, "its_nearer_atom_from_a_boundary_A": 0.4}, "roomiest_hole": {"at_0_percent": {"radius_to_the_nearest_nucleus_A": 2.0, "that_atom's_first_distance_from_a_boundary_A": 2}, "at_the_highest_stress": {"radius_to_the_nearest_nucleus_A": 2.2, "that_atom's_first_distance_from_a_boundary_A": 2}, "at_21_percent_not_fully_relaxed": {"radius_to_the_nearest_nucleus_A": 3.1, "that_atom's_first_distance_from_a_boundary_A": 2}}, "largest_sideways_slip_between_neighbours_A": {"at_the_highest_stress": 0.3, "at_21_percent_not_fully_relaxed": 2.6}}}, "result": {"strength_GPa": {"r²SCAN": 19.0, "PBEsol": 20.2, "RPBE": 16.4}, "change_from_the_clean_boundary_percent": {"r²SCAN": 1.0, "PBEsol": 0.0, "RPBE": 0.5}, "agreement": "The methods span 19% of the highest strength. In r²SCAN, PBEsol and RPBE it's within 10% of the clean boundary, which is too close to tell."}, "structure": {"about": "The bicrystal at its highest stress, relaxed in r²SCAN, in Cartesian Å. Its boundaries began near 0.5 and 0.0 of its height.", "cell": [[5.724, 0.0, 0.0], [2.862, 6.4, 0.0], [0.0, 0.0, 32.507]], "atoms": ["Al 6.40 3.88 1.03", "Ni 7.88 5.70 1.73", "Al 6.44 1.25 2.41", "Ni 2.15 3.19 3.07", "Al 6.45 5.16 3.85", "Ni 2.15 0.72 4.53", "Al 6.44 2.69 5.23", "Ni 7.87 4.64 5.93", "Al 0.71 0.22 6.65", "Ni 2.15 2.19 7.35", "Al 6.44 4.15 8.07", "Ni 7.87 6.12 8.78", "Al 6.44 1.68 9.47", "Ni 2.15 3.63 10.20", "Al 6.44 5.59 10.88", "Ni 2.15 1.16 11.56", "Al 6.44 3.12 12.33", "Ni 7.87 5.09 12.95", "Al 0.71 0.64 13.66", "Ni 2.08 2.62 14.61", "Al 6.44 4.63 15.05", "Ni 7.84 6.58 15.80", "Al 2.19 2.52 17.29", "Ni 0.71 0.70 17.99", "Al 2.15 5.15 18.67", "Ni 6.44 3.21 19.32", "Al 2.14 1.24 20.11", "Ni 6.44 5.68 20.78", "Al 2.15 3.72 21.49", "Ni 0.72 1.76 22.19", "Al 7.88 6.18 22.90", "Ni 6.45 4.22 23.61", "Al 2.15 2.25 24.32", "Ni 0.72 0.29 25.03", "Al 2.15 4.73 25.72", "Ni 6.44 2.78 26.45", "Al 2.15 0.81 27.13", "Ni 6.44 5.24 27.81", "Al 2.15 3.29 28.59", "Ni 0.72 1.31 29.20", "Al 7.88 5.77 29.92", "Ni 6.51 3.78 30.87", "Al 2.15 1.77 31.30", "Ni 0.75 -0.18 32.05", "Al 3.63 3.88 1.03", "Ni 5.01 5.74 1.92", "Al 3.58 1.25 2.42", "Ni 5.01 3.19 3.06", "Al 3.57 5.16 3.85", "Ni 5.01 0.74 4.53", "Al 3.58 2.69 5.23", "Ni 5.01 4.64 5.96", "Al 3.58 0.22 6.65", "Ni 5.01 2.19 7.37", "Al 3.57 4.15 8.07", "Ni 5.01 6.11 8.78", "Al 3.57 1.67 9.46", "Ni 5.00 3.62 10.18", "Al 3.58 5.59 10.87", "Ni 5.00 1.16 11.55", "Al 3.58 3.11 12.35", "Ni 5.00 5.09 12.95", "Al 3.58 0.68 13.72", "Ni 5.07 2.62 14.62", "Al 3.57 4.59 15.10", "Ni 5.03 6.58 15.80", "Al 4.96 2.52 17.29", "Ni 3.58 0.66 18.18", "Al 5.01 5.16 18.67", "Ni 3.58 3.21 19.31", "Al 5.02 1.24 20.11", "Ni 3.58 5.66 20.78", "Al 5.01 3.72 21.49", "Ni 3.58 1.76 22.22", "Al 5.01 6.18 22.90", "Ni 3.58 4.21 23.63", "Al 5.02 2.25 24.32", "Ni 3.58 0.29 25.03", "Al 5.02 4.73 25.71", "Ni 3.59 2.78 26.44", "Al 5.01 0.81 27.13", "Ni 3.59 5.24 27.81", "Al 5.01 3.29 28.60", "Ni 3.59 1.31 29.21", "Al 5.02 5.72 29.97", "Ni 3.52 3.78 30.87", "Al 5.02 1.82 31.36", "Ni 3.56 -0.18 32.05", "B 0.71 1.59 15.81", "B 7.88 4.82 32.06"]}, "run_times": ["r²SCAN stresses of the perfect crystal, for its lattice, in VASP (2 atoms): 147 s on 16 vCPUs (AMD EPYC).", "PBEsol stresses of the perfect crystal, for its lattice, in VASP (2 atoms): 54 s on 16 vCPUs (AMD EPYC).", "RPBE stresses of the perfect crystal, for its lattice, in VASP (2 atoms): 96 s on 16 vCPUs (AMD EPYC).", "r²SCAN relaxation in VASP, 20 runs (88 to 90 atoms): 1,608 to 14,727 s each on 32 vCPUs (AMD EPYC, Intel Xeon).", "r²SCAN single point from other starting moments in VASP, 2 runs (88 to 90 atoms): 2,017 to 2,448 s each on 32 vCPUs (AMD EPYC).", "PBEsol relaxation in VASP, 21 runs (88 to 90 atoms): 1,180 to 10,486 s each on 32 vCPUs (AMD EPYC, Intel Xeon).", "RPBE relaxation in VASP, 20 runs (88 to 90 atoms): 1,329 to 10,504 s each on 32 vCPUs (AMD EPYC, Intel Xeon)."]}